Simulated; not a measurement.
{"formula": "Na2GdIO6", "space_group": "P2_1/c", "property": "orbital make-up of the electronic states", "method": {"name": "r²SCAN, with Löwdin's projections of the states", "program": "our DFT code", "known_error": "In our tests on 61 crystals, our DFT code and VASP agreed within 0.05 eV on a centre and 1 point on a share nine times in ten, but another choice of orbitals often changes a share by 10 to 60% of itself, and typically moves a centre by 0.1 eV, or by 0.3 for an early metal's d and 0.7 for a metal's p."}, "notes": ["Our DFT code projects the states on free atoms' orbitals, made orthogonal by Löwdin's method, and our own script averages over energy, so counts and shares are approximate.", "A shell's centre is the mean energy of the middle 80% of its filled states, over all its element's atoms, and its marks are the means around their 10% and 90% points. Its count includes its share of the bonds, so a formally empty shell has one too.", "What a shell has below the lowest energy that is counted, as in the 2s bands of N, O and F, is left out, so its count can be short.", "r²SCAN puts Gd's filled 4f states about 3 eV too high, and its empty ones too low.", "Energies are from the valence-band top, and states are counted down to −12 eV. A shell may have gaps between its marks, so its centre is a mean and needn't be a level. Weight in a distant band can pull a mark far out, and the centre too.", "The shares of the highest filled and the lowest empty state are means over any states that are degenerate with them. Those within 0.3 eV can differ, since a flatter band nearby can outweigh that state.", "The rest of the states lies in shells that aren't named, such as most elements' outer s, or in no orbital, as between the atoms. Most metals' empty p shells aren't projected on, so their neighbours' counts and shares take in part of that weight.", "The d shell of Gd is wide enough to take in part of the neighbours' states, so its weight in the filled states can be too high.", "These states are calculated without spin–orbit coupling, which would split Gd 4f and I 5p.", "The remaining notes are on the crystal's structure and ground state.", "The gap in r²SCAN is typically 20 to 30% too narrow, by our tests.", "r²SCAN can choose the wrong magnetic order, or give one to a crystal that really has none."], "caution": "The crystal's structure or ground state is in some doubt; see the notes after the results.", "structure": {"cell": {"a": 5.602, "b": 5.728, "c": 9.764, "beta": 124.84}, "sites": [["Na", "4e", 0.2578, 0.0396, 0.7486], ["Gd", "2a", 0, 0, 0], ["I", "2d", 0.5, 0, 0.5], ["O", "4e", 0.1829, 0.0329, 0.276], ["O", "4e", 0.2731, 0.6818, 0.0446], ["O", "4e", 0.3787, 0.2295, 0.0532]], "relaxed_in": "r²SCAN", "starting_structure": "a guess, made by putting other elements into another crystal's structure, and relaxing or resizing it with learned potentials"}, "values": {"filled_shells": {"Gd 5d": {"electrons_per_atom": 1.2, "centre_eV": -2.88, "lower_mark_eV": -6.7, "upper_mark_eV": -0.9}, "Gd 4f": {"electrons_per_atom": 7.1, "centre_eV": -2.14, "lower_mark_eV": -2.6, "upper_mark_eV": -1.4}, "I 5p": {"electrons_per_atom": 1.4, "centre_eV": -5.82, "lower_mark_eV": -6.1, "upper_mark_eV": -5.3}, "O 2p": {"electrons_per_atom": 5.0, "centre_eV": -1.96, "lower_mark_eV": -5.2, "upper_mark_eV": -0.3}}, "shares_within_0.3_eV_of_the_valence_band_top_percent": {"O 2p": 95, "Gd 4f": 2, "Gd 5d": 1, "the rest": 1}, "shares_within_0.3_eV_of_the_conduction_band_bottom_percent": {"O 2p": 42, "Gd 5d": 19, "Gd 4f": 2, "the rest": 36}, "shares_of_the_highest_filled_state_percent": {"O 2p": 95, "Gd 4f": 4, "the rest": 1}, "shares_of_the_lowest_empty_state_percent": {"O 2p": 41, "Gd 5d": 23, "the rest": 36}}, "ground_state": {"method": "r²SCAN", "program": "our DFT code", "energy_above_hull_meV_per_atom": 0, "magnetic_order": "antiferromagnetic", "kind_of_order_is_decided_in_this_method": false}, "notes_on_the_results": {"notes": ["The remaining notes are on the crystal's structure and ground state.", "The magnetic order is undecided, since the lowest states are too close to rank with confidence.", "The gap depends on the order: in r²SCAN and on the same k-points, another state, with a net moment of 7.0 μB per formula unit, has a gap that is 0.16 eV narrower."]}, "run_times": {"this_property": ["Our DFT code, r²SCAN single point with density of states (20 atoms, 75 k-points, 700-point k-mesh for the density of states, spin-polarised): 1.8 min on 16 vCPUs (AMD EPYC)."]}}